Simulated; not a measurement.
{"material": "F-43m GaSb(110) on Pn-3m Cu₂O(110)", "family": "junctions of semiconductors and insulators", "design": {"substrate": "Cu2O", "film": "GaSb", "fit": 1}, "method": "One abrupt interface between two stoichiometric slabs in vacuum, at 0 K, with the film strained to the substrate. Indices are on the axes of each space group's standard setting. Each crystal was relaxed beforehand in r²SCAN+rVV10 in VASP. The learned potential PET-MAD ranked its faces and endings, and with D3 chose the arrangement, and but for magnetic metals and some other magnets set the film's thinning and inner displacements and each slab's far face, which DFT holds as they are. r²SCAN+rVV10 in our DFT code (PAW, 480 eV, dipole correction) relaxed up to 6 Å on each side of the interface, and the same atoms of each slab alone, for up to three pairs of endings. The values are those of the pair with the highest work of separation less the cost of its two cuts, which is the potential's less what the bare slabs gain in DFT. That pair's bare substrate is then looked up in a table, made once beforehand, of the slabs that this library's calculations relaxed for the same cut of that face. The lowest in the same cell and on the same k-mesh is taken, unless one on another mesh, or in a smaller cell that tiles this one, is clearly lower. Any with more paired anions is passed over. The table's slab is run as it stands, in this cell and on this k-mesh, and here it's 0.18 J/m² lower than the search's own. So the work of separation, the substrate's bare levels and the dipole are that slab's. The bare film is the search's own, and may not be its lowest. The field that carries the joined cell's band edges to the interface is still fitted with the search's own slab. Band edges are those of the unstrained bulk crystals in HSE06, plus any spin–orbit shift, lined up by the atoms' potentials in each slab's middle, and followed to the interface along any field there. The spin–orbit shifts of Cu₂O and GaSb are from r²SCAN in VASP.", "check_against_measurements": {"summary": "The valence offsets were compared with published measurements on 103 pairs, whatever face was measured, and the conduction offsets on 40, many of them derived from measured gaps. They were 0.91 and 0.93 eV off (root mean square). Half of the valence offsets were within 0.38 eV, but 19 missed by over 1 eV, and the worst by 3.9 eV. Sorted afterwards, those with a face that is said to be made neutral by a partly filled plane, or with a warning of a field, did no better than predicting no change, and those with a gap of over 6 eV were about 1.2 eV off. The work and the dipole are unchecked. About a fifth of the library was added after this comparison: most of its magnets, ordered alloys and semimetals, every crystal of over 24 atoms, and those with Pr, Nd or a noble gas.", "properties": {"valence offset": {"bar": "missed, with a mean error in a change of 0.92 eV, against a bar of 0.35 and 1.76 for predicting no change", "least_change_taken_as_resolved": "0.95 eV"}, "conduction offset": {"bar": "missed, with a mean error in a change of 0.70 eV, against a bar of 0.35 and 1.42 for predicting no change", "least_change_taken_as_resolved": "0.95 eV"}}}, "known_limit": "Our DFT code often warns that a k-mesh, which is shifted off Γ, lacks the crystal's symmetry. For 107 bulk crystals with that warning, the HSE06 gaps were within 0.1 eV of VASP's. Its effect on the slabs is untested.", "warnings": ["Nothing tests how far the two crystals would react in time, or whether this interface could be grown. Other faces, endings or oxygen contents can give very different values."], "caution": "Some of these results are doubtful; see the notes after them.", "substrate": {"formula": "Cu2O", "space_group": "Pn-3m", "lattice_lengths_A": [4.24, 4.24, 4.24], "face": "(110)", "cells_in_the_ending": 1, "outer_planes_before_relaxing": "Cu, Cu₂O₂ at 1.5 Å, Cu₂ at 3.0 Å (the cut goes through a plane of Cu₂, and leaves it partly filled, with Cu)", "on_the_relaxed_bare_face": "each element's outermost atom lies at a depth of 0.0 Å for Cu and 0.4 Å for O", "hse06_gap_eV": 1.95, "r2scan_rvv10_gap_without_spin_orbit_coupling_eV": 0.79, "spin_orbit_coupling_included": true, "bare_ionisation_energy_eV": 5.28, "bare_electron_affinity_eV": 3.33}, "film": {"formula": "GaSb", "space_group": "F-43m", "lattice_lengths_A": [6.11, 6.11, 6.11], "face": "(110)", "cells_in_the_ending": 1, "outer_planes_before_relaxing": "GaSb, GaSb at 2.2 Å", "on_the_relaxed_bare_face": "each element's outermost atom lies at a depth of 0.0 Å for Sb and 0.8 Å for Ga", "note": "The lattice lengths are the unstrained crystal's, and the bare levels the strained film's.", "hse06_gap_eV": 0.61, "r2scan_rvv10_gap_without_spin_orbit_coupling_eV": 0.49, "spin_orbit_coupling_included": true, "bare_ionisation_energy_eV": 4.52, "bare_electron_affinity_eV": 3.9}, "fit": "1 cell of GaSb(110) on 1 of Cu₂O(110), with [1-10] along [001], in 25.4 Å² and 70 atoms; the film is strained by −1.9% and −1.9% in the plane and +1.2% along its normal", "values": {"valence_offset_eV": 1.02, "conduction_offset_eV": -0.32, "work_of_separation_J_per_m2": null, "shortest_distance_across_A": 1.98, "interface_dipole_eV": 0.26, "alignment": "straddling (type I), with the lower conduction edge in GaSb and the higher valence edge in GaSb"}, "standard_errors": {}, "definitions": {"valence_offset_eV": "The film's valence edge less the substrate's.", "conduction_offset_eV": "The film's conduction edge less the substrate's.", "work_of_separation_J_per_m2": "The energy to part the interface into two relaxed slabs, with the film still strained.", "shortest_distance_across_A": "The shortest distance between an atom of the substrate and one of the film.", "interface_dipole_eV": "How far joining raises the film's levels against the substrate's, from where a common vacuum level puts them."}, "search": ["Cu₂O ends, before relaxing and in one cell of its face, in Cu, Cu₂O₂ at 1.5 Å, Cu₂ at 3.0 Å (the cut goes through a plane of Cu₂, and leaves it partly filled, with Cu)", "GaSb ends, before relaxing and in one cell of its face, in GaSb, GaSb at 2.2 Å"], "other_endings": [], "bonding": "shortest distance across 1.98 Å (Ga–O, the film's atom first); contacts within 1.17 times their covalent radii and 0.7 Å of both atoms' shortest: Ga–O 3.9 per nm² at 1.98 Å, Sb–Cu 11.8 per nm² at 2.59–2.87 Å, Ga–Cu 3.9 per nm² at 2.64 Å", "structure": {"cell_A": [[4.24, 0.0, 0.0], [0.0, 5.996, 0.0], [0.0, 0.0, 60.48]], "symbols": "Cu Cu Cu O O Cu Cu Cu Cu O O Cu Cu Cu Cu O O Cu Cu Cu Cu O O Cu Cu Cu Cu O O Cu Cu Cu Cu O O Cu Cu Cu Cu O O Cu Cu Cu Cu O O Cu Ga Sb Ga Sb Ga Sb Ga Sb Ga Sb Ga Sb Ga Sb Ga Sb Ga Sb Ga Sb Ga Sb", "substrate_atoms": 48, "positions_from_the_learned_potential_A": [[1.82, 3.0, 7.18], [3.36, 4.6, 7.99], [3.36, 1.41, 7.99], [0.05, 3.0, 7.83], [2.24, 0.0, 7.86], [1.14, 0.0, 9.31], [0.92, 3.0, 9.49], [3.24, 1.52, 10.85], [3.24, 4.49, 10.84], [0.05, 0.01, 10.81], [2.15, 3.0, 10.87], [1.06, 3.0, 12.33], [1.06, 0.0, 12.33], [3.18, 4.5, 13.83], [3.18, 1.5, 13.83], [0.0, 3.0, 13.83], [2.12, 0.0, 13.83], [1.06, 0.0, 15.33], [1.06, 3.0, 15.33], [3.18, 1.5, 16.83], [3.18, 4.5, 16.83], [0.0, 0.0, 16.83], [2.12, 3.0, 16.83], [1.06, 3.0, 18.32], [1.06, 0.0, 18.32], [3.18, 4.5, 19.82], [3.18, 1.5, 19.82], [0.0, 3.0, 19.82], [2.12, 0.0, 19.82], [1.06, 0.0, 21.32], [1.06, 3.0, 21.32], [3.18, 1.5, 22.82], [3.18, 4.5, 22.82], [0.0, 0.0, 22.82], [2.12, 3.0, 22.82], [1.06, 3.0, 24.32], [1.06, 0.0, 24.32], [3.27, 4.51, 25.74], [3.25, 1.52, 25.77], [0.07, 3.01, 25.87], [2.21, 0.01, 25.74], [0.96, 5.96, 27.08], [0.77, 3.05, 27.58], [2.81, 1.58, 28.45], [2.8, 4.52, 28.7], [3.93, 5.99, 28.36], [1.7, 3.05, 29.2], [1.07, 0.12, 29.76], [0.93, 1.86, 52.5], [3.05, 0.57, 53.3], [3.06, 5.36, 50.93], [0.94, 3.81, 50.78], [0.94, 2.31, 48.61], [3.06, 0.77, 48.66], [3.06, 5.32, 46.45], [0.94, 3.79, 46.45], [0.94, 2.32, 44.26], [3.06, 0.8, 44.26], [3.06, 5.32, 42.08], [0.94, 3.79, 42.08], [0.94, 2.32, 39.89], [3.06, 0.8, 39.89], [3.06, 5.32, 37.71], [0.94, 3.79, 37.71], [0.95, 2.35, 35.48], [3.06, 0.83, 35.57], [3.03, 5.33, 33.45], [0.91, 3.82, 33.26], [1.11, 2.43, 30.96], [3.09, 0.7, 31.23]], "relaxed_positions_A": [[1.82, 3.0, 7.18], [3.36, 4.6, 7.99], [3.36, 1.41, 7.99], [0.05, 3.0, 7.83], [2.24, 0.0, 7.86], [1.14, 0.0, 9.31], [0.92, 3.0, 9.49], [3.24, 1.52, 10.85], [3.24, 4.49, 10.84], [0.05, 0.01, 10.81], [2.15, 3.0, 10.87], [1.06, 3.0, 12.33], [1.06, 0.0, 12.33], [3.18, 4.5, 13.83], [3.18, 1.5, 13.83], [0.0, 3.0, 13.83], [2.12, 0.0, 13.83], [1.06, 0.0, 15.33], [1.06, 3.0, 15.33], [3.18, 1.5, 16.83], [3.18, 4.5, 16.83], [0.0, 0.0, 16.83], [2.12, 3.0, 16.83], [1.06, 3.0, 18.32], [1.06, 0.0, 18.32], [3.18, 4.5, 19.82], [3.18, 1.5, 19.82], [0.0, 3.0, 19.82], [2.12, 0.0, 19.82], [1.06, 0.0, 21.32], [1.06, 3.0, 21.32], [3.18, 1.5, 22.82], [3.18, 4.5, 22.82], [0.0, 0.0, 22.82], [2.12, 3.0, 22.82], [1.06, 3.0, 24.32], [1.06, 0.0, 24.32], [3.26, 4.5, 25.76], [3.24, 1.53, 25.8], [0.08, 3.0, 25.88], [2.22, 0.01, 25.73], [0.98, 5.96, 27.08], [0.78, 3.01, 27.6], [2.8, 1.52, 28.48], [2.8, 4.47, 28.71], [3.94, 5.93, 28.36], [1.69, 3.02, 29.21], [1.08, 0.07, 29.77], [0.95, 1.91, 52.52], [3.07, 0.63, 53.32], [3.08, 5.41, 50.94], [0.96, 3.86, 50.79], [0.96, 2.36, 48.63], [3.08, 0.83, 48.67], [3.08, 5.38, 46.47], [0.96, 3.85, 46.47], [0.96, 2.38, 44.28], [3.08, 0.85, 44.28], [3.08, 5.38, 42.09], [0.96, 3.85, 42.09], [0.96, 2.38, 39.91], [3.08, 0.85, 39.91], [3.08, 5.38, 37.72], [0.96, 3.85, 37.72], [0.97, 2.4, 35.49], [3.09, 0.88, 35.58], [3.07, 5.38, 33.46], [0.95, 3.86, 33.25], [1.09, 2.41, 30.99], [3.11, 0.74, 31.23]], "largest_force_eV_per_A": 0.013}, "notes_on_the_results": {"warnings": ["Cu₂O's bare levels, and so the dipole, are those of its partly filled plane, and may be far from a real surface's. So may the line-up, where the crystals hardly bond.", "Alone, the slab of Cu₂O has rearranged, moving an atom of Cu by 1.8 Å. Its bare levels are that slab's, and the work is measured against it.", "The method joins the film to the table's slab again only where under 0.5 J/m² of work is left, so this joined cell is the search's own, and may not be the lowest. A lower one would have a higher work, and could have another line-up and dipole.", "The comparison with measurements had each search's own bare slabs and joined cell, so it doesn't test a work that is found this way."], "why_null": "Values of work_of_separation_J_per_m2 that aren't known to be sound are left out."}, "run_times": ["structure search with the learned potential PET-MAD and D3 (70 atoms): 156 s on 16 vCPUs (Intel Xeon).", "r²SCAN+rVV10 potentials and edges of a bulk crystal in our DFT code, 2 runs (2 to 6 atoms): 4 to 6 s each on 16 vCPUs (AMD EPYC).", "HSE06 band edges of a bulk crystal in our DFT code, 2 runs (2 to 6 atoms): 8 to 9 s each on 16 vCPUs (AMD EPYC).", "r²SCAN+rVV10 relaxation of a slab in our DFT code, 3 runs (22 to 70 atoms): 52 to 266 s each on 16 vCPUs (AMD EPYC, Intel Xeon).", "r²SCAN+rVV10 single point of a slab in our DFT code, 3 runs (22 to 70 atoms): 17 to 492 s each on 16 vCPUs (AMD EPYC, Intel Xeon).", "r²SCAN+rVV10 single point of the table's slab in our DFT code (48 atoms): 32 s on 16 vCPUs (AMD EPYC).", "HSE06 band edges of Cu₂O, at listed points and over the zone, in our DFT code (6 atoms): 9 s on 16 vCPUs (AMD EPYC).", "HSE06 band edges of GaSb, at listed points and over the zone, in our DFT code (2 atoms): 11 s on 16 vCPUs (AMD EPYC)."]}